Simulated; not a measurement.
{"formula": "MnTaS4", "space_group": "Pmn2_1", "property": "Bader charges", "method": {"name": "r²SCAN+rVV10, with Bader's analysis of the density", "program": "our DFT code", "known_error": "In our tests on over 100 crystals, our DFT code's and VASP's mean charges of an element differed by 0.01 e in the median, and by about 0.3 e at most, in perchlorates, where our DFT code's match a calculation with all the electrons."}, "notes": ["Sites are numbered by element in the order of the structure's list, and are given only where an element's atoms differ by 0.05 e or more.", "A Bader charge is not an oxidation state: in a salt it's usually smaller, and in an alloy it also counts how the atoms share the space.", "Our own script averages the atoms' charges, and gives any maximum of the density on a bond between two like atoms of a non-metal or metalloid to those atoms.", "Electrons between the atoms, as in an electride, count as an atom's unless the density has a maximum there.", "The values leave out spin–orbit coupling.", "The remaining notes are on the crystal's structure and ground state.", "Without a U, r²SCAN+rVV10 can turn an insulating sulfide or selenide with moments into a metal, as r²SCAN did GaV₄S₈ in our tests, though most such metals had no gap in HSE06 either.", "r²SCAN+rVV10 can give a metal moments that are too large, or that the real one lacks, and can choose the wrong order."], "caution": "The crystal's structure or ground state is in some doubt; see the notes after the results.", "structure": {"cell": {"a": 3.366, "b": 11.644, "c": 11.723}, "sites": [["Mn", "2a", 0, 0.0382, 0], ["Mn", "2a", 0, 0.2115, 0.4984], ["Ta", "2a", 0, 0.5316, 0.9969], ["Ta", "2a", 0, 0.7072, 0.5012], ["S", "2a", 0, 0.0448, 0.3891], ["S", "2a", 0, 0.1998, 0.8784], ["S", "2a", 0, 0.3715, 0.1331], ["S", "2a", 0, 0.374, 0.6192], ["S", "2a", 0, 0.5464, 0.3655], ["S", "2a", 0, 0.7097, 0.8818], ["S", "2a", 0, 0.8714, 0.1095], ["S", "2a", 0, 0.884, 0.6175]], "relaxed_in": "r²SCAN+rVV10", "starting_structure": "a guess, made by putting other elements into another crystal's structure, and relaxing or resizing it with learned potentials"}, "values": {"mean_charges_e": {"Mn": 1.32, "Ta": 1.99, "S": -0.83}, "charges_of_unlike_sites_e": {"S1": -0.64, "S2": -0.88, "S3": -0.99, "S4": -0.89, "S5": -0.99, "S6": -0.79, "S7": -0.64, "S8": -0.79}, "mean_basin_volumes_Å3": {"Mn": 8.9, "Ta": 12.1, "S": 23.5}}, "ground_state": {"method": "r²SCAN+rVV10", "program": "our DFT code", "energy_above_hull_meV_per_atom": 32, "magnetic_order": "ferromagnetic", "kind_of_order_is_decided_in_this_method": false}, "notes_on_the_results": {"notes": ["The remaining notes are on the crystal's structure and ground state.", "The magnetic order is undecided, since the lowest states are too close to rank with confidence."]}, "run_times": {"this_property": ["Our DFT code, r²SCAN+rVV10 single point with Bader charges (24 atoms, 180 k-points, spin-polarised): 1.8 min on 16 vCPUs (AMD EPYC)."]}}